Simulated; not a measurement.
{"material": "R-3m CuRhO₂(01-12) on Fd-3m Si(100)", "family": "junctions of semiconductors and insulators", "design": {"substrate": "Si", "film": "CuRhO2", "fit": 1}, "method": "One abrupt interface between two stoichiometric slabs in vacuum, at 0 K, with the film strained to the substrate. Indices are on the axes of each space group's standard setting. Each crystal was relaxed beforehand in r²SCAN+rVV10 in VASP. The learned potential PET-MAD ranked its faces and endings, and with D3 chose the arrangement, and but for magnetic metals and some other magnets set the film's thinning and inner displacements and each slab's far face, which DFT holds as they are. r²SCAN+rVV10 in our DFT code (PAW, 480 eV, dipole correction) relaxed up to 6 Å on each side of the interface, and the same atoms of each slab alone, for up to three pairs of endings. The values are those of the pair with the highest work of separation less the cost of its two cuts, which is the potential's less what the bare slabs gain in DFT. Band edges are those of the unstrained bulk crystals in HSE06, plus any spin–orbit shift from r²SCAN in VASP, lined up by the atoms' potentials in each slab's middle, and followed to the interface along any field there.", "check_against_measurements": {"summary": "The valence offsets were compared with published measurements on 103 pairs, whatever face was measured, and the conduction offsets on 40, many of them derived from measured gaps. They were 0.91 and 0.93 eV off (root mean square). Half of the valence offsets were within 0.38 eV, but 19 missed by over 1 eV, and the worst by 3.9 eV. Sorted afterwards, those with a face that is said to be made neutral by a partly filled plane, or with a warning of a field, did no better than predicting no change, and those with a gap of over 6 eV were about 1.2 eV off. The work and the dipole are unchecked. About a fifth of the library was added after this comparison: most of its magnets, ordered alloys and semimetals, every crystal of over 24 atoms, and those with Pr, Nd or a noble gas.", "properties": {"valence offset": {"bar": "missed, with a mean error in a change of 0.92 eV, against a bar of 0.35 and 1.76 for predicting no change", "least_change_taken_as_resolved": "0.95 eV"}, "conduction offset": {"bar": "missed, with a mean error in a change of 0.70 eV, against a bar of 0.35 and 1.42 for predicting no change", "least_change_taken_as_resolved": "0.95 eV"}}}, "known_limit": "Our DFT code often warns that a k-mesh, which is shifted off Γ, lacks the crystal's symmetry. For 107 bulk crystals with that warning, the HSE06 gaps were within 0.1 eV of VASP's. Its effect on the slabs is untested.", "warnings": ["Nothing tests how far the two crystals would react in time, or whether this interface could be grown. Other faces, endings or oxygen contents can give very different values."], "substrate": {"formula": "Si", "space_group": "Fd-3m", "lattice_lengths_A": [5.431, 5.431, 5.431], "face": "(100)", "cells_in_the_ending": 1, "outer_planes_before_relaxing": "Si, Si at 1.4 Å, Si at 2.7 Å", "hse06_gap_eV": 1.12, "r2scan_rvv10_gap_without_spin_orbit_coupling_eV": 0.72, "spin_orbit_coupling_included": false, "bare_ionisation_energy_eV": 5.25, "bare_electron_affinity_eV": 4.13}, "film": {"formula": "CuRhO2", "space_group": "R-3m", "lattice_lengths_A": [3.072, 3.072, 17.074], "face": "(01-12)", "cells_in_the_ending": 1, "outer_planes_before_relaxing": "O, CuRh at 0.5 Å, O at 1.1 Å, O at 2.5 Å", "on_the_relaxed_bare_face": "each element's outermost atom lies at a depth of 0.0 Å for O, 0.4 Å for Rh and 0.6 Å for Cu", "note": "The lattice lengths are the unstrained crystal's, and the bare levels the strained film's.", "hse06_gap_eV": 2.29, "r2scan_rvv10_gap_without_spin_orbit_coupling_eV": 1.0, "spin_orbit_coupling_included": true, "bare_ionisation_energy_eV": 5.73, "bare_electron_affinity_eV": 3.44}, "fit": "4 cells of CuRhO₂(01-12) on 5 of Si(100), with [4-1-3-1] along [01-3], in 73.7 Å² and 239 atoms; the film is strained by +1.9% and −1.2% in the plane and −0.7% along its normal", "values": {"valence_offset_eV": -0.66, "conduction_offset_eV": 0.52, "work_of_separation_J_per_m2": 2.54, "shortest_distance_across_A": 1.71, "interface_dipole_eV": -0.17, "alignment": "straddling (type I), with the lower conduction edge in Si and the higher valence edge in Si"}, "standard_errors": {}, "definitions": {"valence_offset_eV": "The film's valence edge less the substrate's.", "conduction_offset_eV": "The film's conduction edge less the substrate's.", "work_of_separation_J_per_m2": "The energy to part the interface into two relaxed slabs, with the film still strained.", "shortest_distance_across_A": "The shortest distance between an atom of the substrate and one of the film.", "interface_dipole_eV": "How far joining raises the film's levels against the substrate's, from where a common vacuum level puts them."}, "search": ["the learned potential PET-MAD, with D3's dispersion, relaxed 32 placings, and has a work of separation of 2.60 J/m² for this one", "Si ends, before relaxing and in one cell of its face, in Si, Si at 1.4 Å, Si at 2.7 Å", "CuRhO₂ ends, before relaxing and in one cell of its face, in O, CuRh at 0.5 Å, O at 1.1 Å, O at 2.5 Å", "the far face of Si, away from the interface, is capped with hydrogen, which the count of atoms includes"], "other_endings": [], "bonding": "shortest distance across 1.71 Å (O–Si, the film's atom first); contacts within 1.17 times their covalent radii and 0.7 Å of both atoms' shortest: O–Si 4.1 per nm² at 1.71–1.76 Å, Rh–Si 4.1 per nm² at 2.22–2.37 Å", "structure": {"cell_A": [[3.84, 7.681, 0.0], [-7.681, 3.84, 0.0], [0.0, 0.0, 60.48]], "symbols": "Si Si Si Si Si Si Si Si Si Si Si Si Si Si Si Si Si H H Si Si Si Si Si Si Si Si Si Si Si Si Si Si Si Si Si H H Si Si Si Si Si Si Si Si Si Si Si Si Si Si Si Si Si H H Si Si Si Si Si Si Si Si Si Si Si Si Si Si Si Si Si H H Si Si Si Si Si Si Si Si Si Si Si Si Si Si Si Si Si H H O Cu Rh O O Cu Rh O O Cu Rh O O Cu Rh O O Cu Rh O O Cu Rh O O Cu Rh O O Cu Rh O O Cu Rh O O Cu Rh O O Cu Rh O O Cu Rh O O Cu Rh O O Cu Rh O O Cu Rh O O Cu Rh O O Cu Rh O O Cu Rh O O Cu Rh O O Cu Rh O O Cu Rh O O Cu Rh O O Cu Rh O O Cu Rh O O Cu Rh O O Cu Rh O O Cu Rh O O Cu Rh O O Cu Rh O O Cu Rh O O Cu Rh O O Cu Rh O O Cu Rh O O Cu Rh O O Cu Rh O O Cu Rh O", "substrate_atoms": 95, "positions_from_the_learned_potential_A": [[-1.92, 6.06, 8.8], [-3.84, 5.74, 10.09], [-3.84, 3.82, 11.45], [-1.92, 3.84, 12.81], [-1.92, 5.76, 14.16], [-3.84, 5.76, 15.52], [-3.84, 3.84, 16.88], [-1.92, 3.84, 18.24], [-1.92, 5.76, 19.59], [-3.84, 5.76, 20.95], [-3.84, 3.84, 22.31], [-1.92, 3.84, 23.67], [-1.92, 5.76, 25.02], [-3.85, 5.85, 26.34], [-3.83, 3.85, 27.5], [-2.0, 3.8, 28.92], [-2.45, 5.67, 30.21], [-1.93, 7.53, 8.58], [-1.92, 5.5, 7.43], [-1.92, 9.9, 8.8], [-3.84, 9.58, 10.09], [-3.84, 7.66, 11.45], [-1.92, 7.68, 12.81], [-1.92, 9.6, 14.16], [-3.84, 9.6, 15.52], [-3.84, 7.68, 16.88], [-1.92, 7.68, 18.24], [-1.92, 9.6, 19.59], [-3.84, 9.6, 20.95], [-3.84, 7.68, 22.31], [-1.92, 7.68, 23.67], [-1.92, 9.6, 25.02], [-3.86, 9.63, 26.44], [-3.91, 7.72, 27.84], [-1.92, 7.69, 29.13], [-1.34, 9.65, 30.28], [-5.77, 3.69, 8.58], [-1.92, 9.34, 7.43], [-5.76, 6.06, 8.8], [-0.0, 1.9, 10.09], [-3.84, 11.5, 11.45], [-5.76, 3.84, 12.81], [-5.76, 5.76, 14.16], [0.0, 1.92, 15.52], [0.0, 0.0, 16.88], [-5.76, 3.84, 18.24], [-5.76, 5.76, 19.59], [0.0, 1.92, 20.95], [-7.68, 3.84, 22.31], [-5.76, 3.84, 23.67], [-5.76, 5.76, 25.02], [0.01, 1.91, 26.38], [-0.03, 0.06, 27.81], [-5.65, 3.81, 28.94], [-4.84, 5.44, 30.4], [-5.77, 7.53, 8.58], [-5.76, 5.5, 7.43], [1.92, 6.06, 8.8], [-0.0, 5.74, 10.09], [0.0, 3.82, 11.45], [1.92, 3.84, 12.81], [1.92, 5.76, 14.16], [0.0, 5.76, 15.52], [-0.0, 3.84, 16.88], [1.92, 3.84, 18.24], [1.92, 5.76, 19.59], [0.0, 5.76, 20.95], [0.0, 3.84, 22.31], [-5.76, 7.68, 23.67], [1.92, 5.76, 25.02], [0.02, 5.7, 26.41], [0.05, 3.76, 27.81], [-5.81, 7.53, 29.36], [1.94, 5.8, 30.42], [1.91, 7.53, 8.58], [1.92, 5.5, 7.43], [-1.92, 2.22, 8.8], [-0.0, 9.58, 10.09], [0.0, 7.66, 11.45], [1.92, 7.68, 12.81], [-1.92, 1.92, 14.16], [-3.84, 1.92, 15.52], [-0.0, 7.68, 16.88], [1.92, 7.68, 18.24], [-1.92, 1.92, 19.59], [-3.84, 1.92, 20.95], [0.0, 7.68, 22.31], [1.92, 7.68, 23.67], [-1.92, 1.92, 25.02], [0.0, 9.53, 26.33], [0.01, 7.63, 27.76], [1.9, 7.8, 29.21], [-2.76, 2.12, 30.37], [-1.93, 3.69, 8.58], [-1.92, 1.66, 7.43], [-2.8, 8.31, 53.05], [-0.35, 0.94, 52.42], [-1.75, 9.94, 52.61], [-3.61, 10.74, 52.12], [-1.64, 9.63, 50.64], [-1.07, 7.92, 50.2], [-3.48, 10.34, 50.12], [-6.28, 4.34, 49.59], [-3.35, 9.95, 48.11], [-2.79, 8.27, 47.58], [-6.15, 3.95, 47.58], [-0.31, 0.84, 47.05], [-6.0, 3.51, 45.59], [-1.6, 9.52, 45.06], [-0.16, 0.4, 45.06], [-1.04, 7.84, 44.53], [-3.86, 11.48, 43.07], [-3.3, 9.8, 42.53], [-6.66, 5.48, 42.54], [-2.74, 8.13, 42.01], [-6.51, 5.04, 40.54], [-5.95, 3.37, 40.01], [-2.59, 7.69, 40.02], [-1.55, 9.37, 39.49], [0.43, 8.2, 38.02], [-3.81, 11.33, 37.49], [-1.41, 8.93, 37.5], [-3.25, 9.66, 36.97], [-1.25, 8.5, 35.49], [-6.48, 4.92, 35.01], [-3.1, 9.25, 34.99], [-5.91, 3.26, 34.54], [-3.91, 2.0, 33.04], [-2.36, 7.03, 32.68], [-1.9, 10.4, 32.37], [-3.7, 11.15, 31.96], [0.08, 9.27, 53.05], [-5.15, 5.74, 52.42], [-2.71, 3.22, 52.61], [-4.57, 4.02, 52.12], [-2.6, 2.91, 50.64], [-2.03, 1.2, 50.2], [-4.44, 3.62, 50.12], [-3.4, 5.3, 49.59], [-4.31, 3.23, 48.11], [0.09, 9.23, 47.58], [-3.27, 4.91, 47.58], [-5.11, 5.64, 47.05], [-3.12, 4.47, 45.59], [-2.56, 2.8, 45.06], [-4.96, 5.2, 45.06], [-2.0, 1.12, 44.53], [-4.82, 4.76, 43.07], [-4.26, 3.08, 42.53], [-3.78, 6.44, 42.54], [0.14, 9.09, 42.01], [-3.63, 6.0, 40.54], [-3.07, 4.33, 40.01], [0.29, 8.65, 40.02], [-2.51, 2.65, 39.49], [-0.53, 1.48, 38.02], [-4.77, 4.61, 37.49], [-2.37, 2.21, 37.5], [-4.21, 2.94, 36.97], [-2.22, 1.8, 35.5], [-3.6, 5.88, 34.98], [-4.07, 2.53, 34.98], [-3.04, 4.23, 34.48], [-1.02, 2.96, 32.98], [0.51, 7.97, 32.55], [-2.83, 3.52, 32.32], [-4.77, 4.54, 31.88], [-0.88, 2.55, 53.05], [-2.27, 6.7, 52.42], [0.17, 4.18, 52.61], [-1.69, 4.98, 52.12], [0.28, 3.87, 50.64], [0.85, 2.16, 50.2], [-1.56, 4.58, 50.12], [-0.52, 6.26, 49.59], [-1.43, 4.19, 48.11], [-0.87, 2.51, 47.58], [-0.39, 5.87, 47.58], [-2.23, 6.6, 47.05], [-0.24, 5.43, 45.59], [0.32, 3.76, 45.06], [-2.08, 6.16, 45.06], [0.88, 2.08, 44.53], [-1.94, 5.72, 43.07], [-1.38, 4.04, 42.53], [-0.9, 7.4, 42.54], [-0.82, 2.37, 42.01], [-0.75, 6.96, 40.54], [-0.19, 5.29, 40.01], [-0.67, 1.92, 40.02], [0.37, 3.61, 39.49], [-5.33, 6.28, 38.02], [-1.88, 5.57, 37.49], [0.51, 3.17, 37.5], [-1.33, 3.9, 36.97], [0.64, 2.75, 35.49], [-0.72, 6.83, 34.95], [-1.2, 3.49, 34.96], [-0.17, 5.17, 34.46], [1.84, 4.01, 33.01], [-0.4, 1.23, 32.66], [0.03, 4.6, 32.31], [-1.88, 5.39, 31.78], [-5.68, 7.35, 53.05], [0.62, 7.66, 52.42], [-4.63, 8.98, 52.61], [1.19, 5.94, 52.12], [-4.52, 8.67, 50.64], [-3.95, 6.96, 50.2], [1.32, 5.54, 50.12], [2.36, 7.22, 49.59], [1.45, 5.15, 48.11], [-5.67, 7.31, 47.58], [2.49, 6.83, 47.58], [0.65, 7.56, 47.05], [2.64, 6.39, 45.59], [-4.48, 8.56, 45.06], [0.8, 7.12, 45.06], [-3.92, 6.88, 44.53], [0.94, 6.68, 43.07], [1.51, 5.0, 42.53], [1.98, 8.36, 42.54], [-5.62, 7.17, 42.01], [2.13, 7.92, 40.54], [2.69, 6.25, 40.01], [-5.47, 6.73, 40.02], [-4.43, 8.41, 39.49], [-2.45, 7.24, 38.02], [1.0, 6.53, 37.49], [-4.29, 7.97, 37.5], [1.55, 4.86, 36.97], [-4.16, 7.55, 35.49], [2.19, 7.8, 35.08], [1.68, 4.46, 34.98], [2.73, 6.14, 34.64], [-2.94, 8.78, 33.0], [-5.33, 6.1, 32.78], [-4.75, 9.51, 32.41], [1.02, 6.32, 31.8]], "relaxed_positions_A": [[-1.92, 6.06, 8.8], [-3.84, 5.74, 10.09], [-3.84, 3.82, 11.45], [-1.92, 3.84, 12.81], [-1.92, 5.76, 14.16], [-3.84, 5.76, 15.52], [-3.84, 3.84, 16.88], [-1.92, 3.84, 18.24], [-1.92, 5.76, 19.59], [-3.84, 5.76, 20.95], [-3.84, 3.84, 22.31], [-1.92, 3.84, 23.67], [-1.92, 5.76, 25.02], [-3.85, 5.86, 26.35], [-3.84, 3.86, 27.51], [-1.99, 3.82, 28.91], [-2.44, 5.68, 30.23], [-1.93, 7.53, 8.58], [-1.92, 5.5, 7.43], [-1.92, 9.9, 8.8], [-3.84, 9.58, 10.09], [-3.84, 7.66, 11.45], [-1.92, 7.68, 12.81], [-1.92, 9.6, 14.16], [-3.84, 9.6, 15.52], [-3.84, 7.68, 16.88], [-1.92, 7.68, 18.24], [-1.92, 9.6, 19.59], [-3.84, 9.6, 20.95], [-3.84, 7.68, 22.31], [-1.92, 7.68, 23.67], [-1.92, 9.6, 25.02], [-3.86, 9.63, 26.43], [-3.89, 7.73, 27.85], [-1.91, 7.69, 29.15], [-1.35, 9.65, 30.28], [-5.77, 3.69, 8.58], [-1.92, 9.34, 7.43], [-5.76, 6.06, 8.8], [-0.0, 1.9, 10.09], [-3.84, 11.5, 11.45], [-5.76, 3.84, 12.81], [-5.76, 5.76, 14.16], [0.0, 1.92, 15.52], [0.0, 0.0, 16.88], [-5.76, 3.84, 18.24], [-5.76, 5.76, 19.59], [0.0, 1.92, 20.95], [-7.68, 3.84, 22.31], [-5.76, 3.84, 23.67], [-5.76, 5.76, 25.02], [0.0, 1.92, 26.37], [-0.02, 0.07, 27.79], [-5.67, 3.82, 28.94], [-4.84, 5.44, 30.4], [-5.77, 7.53, 8.58], [-5.76, 5.5, 7.43], [1.92, 6.06, 8.8], [-0.0, 5.74, 10.09], [0.0, 3.82, 11.45], [1.92, 3.84, 12.81], [1.92, 5.76, 14.16], [0.0, 5.76, 15.52], [0.0, 3.84, 16.88], [1.92, 3.84, 18.24], [1.92, 5.76, 19.59], [0.0, 5.76, 20.95], [0.0, 3.84, 22.31], [-5.76, 7.68, 23.67], [1.92, 5.76, 25.02], [0.02, 5.72, 26.42], [0.06, 3.77, 27.8], [-5.8, 7.53, 29.35], [2.0, 5.82, 30.4], [1.91, 7.53, 8.58], [1.92, 5.5, 7.43], [-1.92, 2.22, 8.8], [-0.0, 9.58, 10.09], [0.0, 7.66, 11.45], [1.92, 7.68, 12.81], [-1.92, 1.92, 14.16], [-3.84, 1.92, 15.52], [0.0, 7.68, 16.88], [1.92, 7.68, 18.24], [-1.92, 1.92, 19.59], [-3.84, 1.92, 20.95], [0.0, 7.68, 22.31], [1.92, 7.68, 23.67], [-1.92, 1.92, 25.02], [0.0, 9.54, 26.34], [0.02, 7.65, 27.77], [1.92, 7.84, 29.2], [-2.77, 2.14, 30.35], [-1.93, 3.69, 8.58], [-1.92, 1.66, 7.43], [-2.81, 8.3, 53.07], [-0.35, 0.93, 52.44], [-1.75, 9.93, 52.63], [-3.62, 10.73, 52.13], [-1.64, 9.61, 50.66], [-1.07, 7.9, 50.21], [-3.48, 10.33, 50.13], [-6.28, 4.33, 49.61], [-3.35, 9.93, 48.12], [-2.79, 8.26, 47.59], [-6.15, 3.94, 47.6], [-0.31, 0.82, 47.07], [-6.01, 3.5, 45.6], [-1.6, 9.5, 45.07], [-0.16, 0.38, 45.07], [-1.04, 7.83, 44.55], [-3.86, 11.46, 43.08], [-3.3, 9.79, 42.55], [-6.66, 5.47, 42.55], [-2.74, 8.11, 42.03], [-6.52, 5.03, 40.56], [-5.95, 3.35, 40.03], [-2.6, 7.67, 40.03], [-1.55, 9.36, 39.5], [0.43, 8.19, 38.04], [-3.81, 11.32, 37.51], [-1.41, 8.92, 37.51], [-3.25, 9.64, 36.98], [-1.25, 8.47, 35.51], [-6.47, 4.89, 35.05], [-3.1, 9.23, 35.0], [-5.9, 3.23, 34.56], [-3.92, 1.94, 33.06], [-2.39, 7.01, 32.69], [-1.88, 10.37, 32.38], [-3.67, 11.16, 31.97], [0.07, 9.26, 53.07], [-5.15, 5.73, 52.44], [-2.71, 3.2, 52.63], [-4.58, 4.01, 52.13], [-2.6, 2.89, 50.66], [-2.03, 1.18, 50.21], [-4.44, 3.61, 50.13], [-3.4, 5.29, 49.61], [-4.31, 3.21, 48.12], [0.09, 9.22, 47.59], [-3.27, 4.9, 47.6], [-5.11, 5.62, 47.07], [-3.13, 4.46, 45.6], [-2.56, 2.78, 45.07], [-4.97, 5.18, 45.07], [-2.0, 1.11, 44.55], [-4.82, 4.74, 43.08], [-4.26, 3.07, 42.55], [-3.78, 6.43, 42.55], [0.14, 9.07, 42.03], [-3.64, 5.99, 40.56], [-3.07, 4.31, 40.03], [0.29, 8.63, 40.03], [-2.51, 2.64, 39.5], [-0.53, 1.47, 38.04], [-4.77, 4.6, 37.51], [-2.37, 2.2, 37.51], [-4.21, 2.92, 36.98], [-2.21, 1.79, 35.52], [-3.61, 5.85, 35.01], [-4.07, 2.5, 35.0], [-3.05, 4.2, 34.5], [-1.01, 2.92, 33.02], [0.48, 7.94, 32.51], [-2.82, 3.44, 32.33], [-4.77, 4.54, 31.9], [-0.89, 2.54, 53.07], [-2.27, 6.69, 52.44], [0.17, 4.16, 52.63], [-1.7, 4.97, 52.13], [0.28, 3.85, 50.66], [0.85, 2.14, 50.21], [-1.56, 4.57, 50.13], [-0.52, 6.25, 49.61], [-1.43, 4.17, 48.12], [-0.87, 2.5, 47.59], [-0.39, 5.86, 47.6], [-2.23, 6.58, 47.07], [-0.25, 5.42, 45.6], [0.32, 3.74, 45.07], [-2.09, 6.14, 45.07], [0.88, 2.07, 44.55], [-1.94, 5.7, 43.08], [-1.38, 4.03, 42.55], [-0.9, 7.39, 42.55], [-0.82, 2.35, 42.03], [-0.76, 6.95, 40.56], [-0.19, 5.27, 40.03], [-0.67, 1.91, 40.03], [0.37, 3.6, 39.5], [-5.33, 6.27, 38.04], [-1.89, 5.56, 37.51], [0.51, 3.16, 37.51], [-1.33, 3.88, 36.98], [0.64, 2.74, 35.51], [-0.72, 6.82, 34.89], [-1.2, 3.46, 34.98], [-0.17, 5.14, 34.38], [1.84, 4.0, 33.02], [-0.38, 1.21, 32.68], [0.01, 4.58, 32.37], [-1.89, 5.37, 31.82], [-5.69, 7.34, 53.07], [0.61, 7.65, 52.44], [-4.63, 8.96, 52.63], [1.19, 5.93, 52.13], [-4.52, 8.65, 50.66], [-3.95, 6.94, 50.21], [1.32, 5.53, 50.13], [2.36, 7.21, 49.61], [1.45, 5.13, 48.12], [-5.67, 7.3, 47.59], [2.49, 6.82, 47.6], [0.65, 7.54, 47.07], [2.63, 6.38, 45.6], [-4.48, 8.54, 45.07], [0.8, 7.1, 45.07], [-3.92, 6.87, 44.55], [0.94, 6.66, 43.08], [1.5, 4.99, 42.55], [1.98, 8.35, 42.55], [-5.62, 7.15, 42.03], [2.12, 7.91, 40.56], [2.69, 6.23, 40.03], [-5.48, 6.71, 40.03], [-4.43, 8.4, 39.5], [-2.45, 7.23, 38.04], [0.99, 6.52, 37.51], [-4.29, 7.96, 37.51], [1.55, 4.84, 36.98], [-4.17, 7.53, 35.52], [2.22, 7.79, 35.06], [1.68, 4.44, 34.99], [2.74, 6.11, 34.61], [-2.93, 8.76, 33.01], [-5.33, 6.09, 32.78], [-4.75, 9.51, 32.42], [1.0, 6.28, 31.77]], "largest_force_eV_per_A": 0.033}, "run_times": ["structure search with the learned potential PET-MAD and D3 (239 atoms): 497 s on 16 vCPUs (AMD EPYC).", "r²SCAN+rVV10 potentials and edges of a bulk crystal in our DFT code, 2 runs (2 to 4 atoms): 5 to 7 s each on 16 vCPUs (AMD EPYC, Intel Xeon).", "HSE06 band edges of a bulk crystal in our DFT code, 2 runs (2 to 4 atoms): 6 to 7 s each on 16 vCPUs (AMD EPYC, Intel Xeon).", "r²SCAN+rVV10 relaxation of a slab in our DFT code, 3 runs (95 to 239 atoms): 123 to 729 s each on 16 vCPUs (AMD EPYC, Intel Xeon).", "r²SCAN+rVV10 single point of a slab in our DFT code (239 atoms): 350 s on 60 vCPUs (AMD EPYC).", "r²SCAN+rVV10 single point of a slab in our DFT code, 2 runs (95 to 144 atoms): 51 to 272 s each on 16 vCPUs (AMD EPYC)."]}